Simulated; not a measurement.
{"series": "Adsorption of RuCp2 on amorphous Al₂O₃", "what_changes": "how the surface is ended", "about": "These values are gathered from the members' own records, and the series may have further members that aren't given here. A pair of members is compared in the methods that have both. The methods disagree on it if two put it in opposite orders, each by more than any stated margin, and it's otherwise too close to tell if one is within that margin. Signs are counted likewise. A percentage is null where the mean size is within the margin. Agreement between methods doesn't show that they're right.", "quantities": [{"quantity": "adsorption energy, in eV", "methods_and_checks": ["Plane-wave PAW DFT, with one adsorbate in a periodic slab's cell. A learned potential proposed the poses, r²SCAN+rVV10 relaxed the best, and the other functionals took its lowest structure, which they relaxed again on metals and left as it was elsewhere, so another form may be lower in them. Each value is for the lowest structure found in which the adsorbate stays whole, counted from the clean slab and the free adsorbate, and is negative for binding. A member that reacted in every start, or in effect in its lowest structure, is missing. Reactions weren't searched for and no barrier was calculated, so a member with no remark on a lower product may be only metastable too. Members can also differ in their cell, as each one's coverage shows, and unlike surfaces in their slab's thickness and in how fully they're ended."], "members": [{"member": "bare amorphous Al₂O₃", "note": "0.9 per nm²; Ru bonded to the surface's Al at 2.64 Å, with 1 Al–O bond of the slab opened; its class is unchecked against measurements. ", "rev-vdW-DF2": -1.15, "RPBE-D3": -1.27, "HSE06-D3": -1.25, "ωB97M-V": -1.28}, {"member": "amorphous Al₂O₃ with 7.2 F per nm²", "note": "0.9 per nm²; C partly bonded to the surface's Al at 2.44 Å; counted from a metastable form of the clean slab; its class is unchecked against measurements", "r²SCAN+rVV10": -1.0, "rev-vdW-DF2": -0.88, "RPBE-D3": -0.92, "HSE06-D3": -1.06, "ωB97M-V": -1.03}, {"member": "amorphous Al₂O₃ with 7.2 OH per nm²", "note": "0.9 per nm²; no bond to the surface; counted from a metastable form of the clean slab; its class is unchecked against measurements", "r²SCAN+rVV10": -0.87, "rev-vdW-DF2": -0.75, "RPBE-D3": -0.87, "HSE06-D3": -0.97, "ωB97M-V": -0.94}]}]}